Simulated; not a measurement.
{"series": "Diffusion of Mg along the Σ9 (114)[1-10] symmetric tilt boundary of metals", "what_changes": "the host", "about": "These values are gathered from the members' own records, and the series may have further members that aren't given here. A pair of members is compared in the methods that have both. The methods disagree on it if two put it in opposite orders, each by more than any stated margin, and it's otherwise too close to tell if one is within that margin. Signs are counted likewise. A percentage is null where the mean size is within the margin. Agreement between methods doesn't show that they're right.", "quantities": [{"quantity": "activation energy in the easiest direction, in eV", "methods_and_checks": ["r²SCAN forms and saddles in the DFT code, from a learned potential's search, with the other methods as single points on those structures, scaled to their own lattices. They're at 0 K, with one defect in a small periodic cell. Each activation energy counts from the lowest state in its own cell, so a boundary that binds the mover can have a higher one than the crystal and still carry more. H, B, C, N and O were made to travel only as interstitials. This sort missed its lab check, of activation energies in metals. Differences between guests in one metal were off by 0.41 eV, or 148% of their measured size. Differences between metals' self-diffusion were off by 0.50 eV, or 54% of their measured size. Most guests' measurements are of the triple product, which includes segregation, and were compared with the route's top over the guest in the perfect crystal. The median of three of our higher-energy boundaries stood for a polycrystal. Each was taken in its easiest direction, though a real polycrystal needs the harder ones too."], "members": [{"member": "Cu (fcc)", "note": "For Mg as an interstitial, or on a site beside an interstitial Cu atom, at the boundary: in this narrow cell it can travel through its periodic image, by a closed row of displaced atoms or by leaving a part of itself behind, which is no lone defect's route. Such forms, and the hops whose proposed paths do so, were set aside. For Mg as an interstitial, or on a site beside an interstitial Cu atom, at the boundary: the host can rebuild around it into a structure that is 0.28 eV lower in r²SCAN, at the relaxations' settings. That was set aside, so its forms here are only metastable, and a route through rebuilt ones might have a lower top.", "r²SCAN": 1.41, "PBEsol": 1.52, "RPBE": 1.22}, {"member": "Mo (bcc)", "note": "For Mg as an interstitial, or on a site beside an interstitial Mo atom, at the boundary: its highest hop along [1-10] moves 4 atoms at once, by 8.3 Å in all, in a cell only 8.9 Å wide, so its barrier may depend on that width.", "r²SCAN": 3.03, "PBEsol": 2.97, "RPBE": 2.91}, {"member": "Rh (fcc)", "r²SCAN": 2.47, "PBEsol": 2.8, "RPBE": 2.31}, {"member": "W (bcc)", "r²SCAN": 3.61, "PBEsol": 3.6, "RPBE": 3.55}, {"member": "Ir (fcc)", "note": "For Mg as an interstitial, or on a site beside an interstitial Ir atom, at the boundary: the host can rebuild around it into a structure that is 0.58 eV lower in r²SCAN, at the relaxations' settings. That was set aside, so its forms here are only metastable, and a route through rebuilt ones might have a lower top.", "r²SCAN": 2.51, "PBEsol": 2.74, "RPBE": 2.33}], "agreement": {"margin": 0.05, "all methods": {"on_each_member's_sign": {"agree": 5, "disagree": 0}, "on_each_pair's_order": {"agree": 9, "disagree": 0, "too_close_to_tell": 1}}, "PBEsol against r²SCAN": {"on_each_member's_sign": {"agree": 5, "disagree": 0}, "on_each_pair's_order": {"agree": 9, "disagree": 0, "too_close_to_tell": 1}, "mean_difference": 0.12, "mean_absolute_difference_as_percent_of_the_mean_size": 5.7, "mean_absolute_difference_in_changes_between_members_as_percent_of_their_mean_size": 20.6}, "RPBE against r²SCAN": {"on_each_member's_sign": {"agree": 5, "disagree": 0}, "on_each_pair's_order": {"agree": 9, "disagree": 0, "too_close_to_tell": 1}, "mean_difference": -0.142, "mean_absolute_difference_as_percent_of_the_mean_size": 5.4, "mean_absolute_difference_in_changes_between_members_as_percent_of_their_mean_size": 6.5}}}, {"quantity": "segregation energy of the lowest state, in eV (negative where it's bound)", "methods_and_checks": ["r²SCAN forms and saddles in the DFT code, from a learned potential's search, with the other methods as single points on those structures, scaled to their own lattices. They're at 0 K, with one defect in a small periodic cell. Each activation energy counts from the lowest state in its own cell, so a boundary that binds the mover can have a higher one than the crystal and still carry more. H, B, C, N and O were made to travel only as interstitials. This sort missed its lab check, of activation energies in metals. Differences between guests in one metal were off by 0.41 eV, or 148% of their measured size. Differences between metals' self-diffusion were off by 0.50 eV, or 54% of their measured size. Most guests' measurements are of the triple product, which includes segregation, and were compared with the route's top over the guest in the perfect crystal. The median of three of our higher-energy boundaries stood for a polycrystal. Each was taken in its easiest direction, though a real polycrystal needs the harder ones too."], "members": [{"member": "Cu (fcc)", "note": "For Mg as an interstitial, or on a site beside an interstitial Cu atom, at the boundary: in this narrow cell it can travel through its periodic image, by a closed row of displaced atoms or by leaving a part of itself behind, which is no lone defect's route. Such forms, and the hops whose proposed paths do so, were set aside. For Mg as an interstitial, or on a site beside an interstitial Cu atom, at the boundary: the host can rebuild around it into a structure that is 0.28 eV lower in r²SCAN, at the relaxations' settings. That was set aside, so its forms here are only metastable, and a route through rebuilt ones might have a lower top.", "r²SCAN": -0.5, "PBEsol": -0.51, "RPBE": -0.43}, {"member": "Mo (bcc)", "note": "For Mg as an interstitial, or on a site beside an interstitial Mo atom, at the boundary: its highest hop along [1-10] moves 4 atoms at once, by 8.3 Å in all, in a cell only 8.9 Å wide, so its barrier may depend on that width.", "r²SCAN": -1.1, "PBEsol": -1.07, "RPBE": -1.07}, {"member": "Rh (fcc)", "r²SCAN": -0.65, "PBEsol": -0.7, "RPBE": -0.63}, {"member": "W (bcc)", "r²SCAN": -1.36, "PBEsol": -1.28, "RPBE": -1.29}, {"member": "Ir (fcc)", "note": "For Mg as an interstitial, or on a site beside an interstitial Ir atom, at the boundary: the host can rebuild around it into a structure that is 0.58 eV lower in r²SCAN, at the relaxations' settings. That was set aside, so its forms here are only metastable, and a route through rebuilt ones might have a lower top.", "r²SCAN": -0.72, "PBEsol": -0.79, "RPBE": -0.74}], "agreement": {"margin": 0.05, "all methods": {"on_each_member's_sign": {"agree": 5, "disagree": 0}, "on_each_pair's_order": {"agree": 10, "disagree": 0}}, "PBEsol against r²SCAN": {"on_each_member's_sign": {"agree": 5, "disagree": 0}, "on_each_pair's_order": {"agree": 10, "disagree": 0}, "mean_difference": -0.004, "mean_absolute_difference_as_percent_of_the_mean_size": 5.5, "mean_absolute_difference_in_changes_between_members_as_percent_of_their_mean_size": 17.5}, "RPBE against r²SCAN": {"on_each_member's_sign": {"agree": 5, "disagree": 0}, "on_each_pair's_order": {"agree": 10, "disagree": 0}, "mean_difference": 0.034, "mean_absolute_difference_as_percent_of_the_mean_size": 4.8, "mean_absolute_difference_in_changes_between_members_as_percent_of_their_mean_size": 10.6}}}, {"quantity": "activation energy in the easiest direction less the perfect crystal's, in eV", "methods_and_checks": ["r²SCAN forms and saddles in the DFT code, from a learned potential's search, with the other methods as single points on those structures, scaled to their own lattices. They're at 0 K, with one defect in a small periodic cell. Each activation energy counts from the lowest state in its own cell, so a boundary that binds the mover can have a higher one than the crystal and still carry more. H, B, C, N and O were made to travel only as interstitials. This sort missed its lab check, of activation energies in metals. Differences between guests in one metal were off by 0.41 eV, or 148% of their measured size. Differences between metals' self-diffusion were off by 0.50 eV, or 54% of their measured size. Most guests' measurements are of the triple product, which includes segregation, and were compared with the route's top over the guest in the perfect crystal. The median of three of our higher-energy boundaries stood for a polycrystal. Each was taken in its easiest direction, though a real polycrystal needs the harder ones too."], "members": [{"member": "Cu (fcc)", "note": "For Mg as an interstitial, or on a site beside an interstitial Cu atom, at the boundary: in this narrow cell it can travel through its periodic image, by a closed row of displaced atoms or by leaving a part of itself behind, which is no lone defect's route. Such forms, and the hops whose proposed paths do so, were set aside. For Mg as an interstitial, or on a site beside an interstitial Cu atom, at the boundary: the host can rebuild around it into a structure that is 0.28 eV lower in r²SCAN, at the relaxations' settings. That was set aside, so its forms here are only metastable, and a route through rebuilt ones might have a lower top.", "r²SCAN": -0.38, "PBEsol": -0.35, "RPBE": -0.33}, {"member": "Mo (bcc)", "note": "For Mg as an interstitial, or on a site beside an interstitial Mo atom, at the boundary: its highest hop along [1-10] moves 4 atoms at once, by 8.3 Å in all, in a cell only 8.9 Å wide, so its barrier may depend on that width.", "r²SCAN": -1.28, "PBEsol": -1.17, "RPBE": -0.95}, {"member": "Rh (fcc)", "r²SCAN": -1.13, "PBEsol": -1.12, "RPBE": -1.0}, {"member": "W (bcc)", "r²SCAN": -1.7, "PBEsol": -1.43, "RPBE": -1.18}, {"member": "Ir (fcc)", "note": "For Mg as an interstitial, or on a site beside an interstitial Ir atom, at the boundary: the host can rebuild around it into a structure that is 0.58 eV lower in r²SCAN, at the relaxations' settings. That was set aside, so its forms here are only metastable, and a route through rebuilt ones might have a lower top.", "r²SCAN": -1.75, "PBEsol": -1.85, "RPBE": -1.64}], "agreement": {"margin": 0.05, "all methods": {"on_each_member's_sign": {"agree": 5, "disagree": 0}, "on_each_pair's_order": {"agree": 8, "disagree": 0, "too_close_to_tell": 2}}, "PBEsol against r²SCAN": {"on_each_member's_sign": {"agree": 5, "disagree": 0}, "on_each_pair's_order": {"agree": 8, "disagree": 0, "too_close_to_tell": 2}, "mean_difference": 0.064, "mean_absolute_difference_as_percent_of_the_mean_size": 8.3, "mean_absolute_difference_in_changes_between_members_as_percent_of_their_mean_size": 25.4}, "RPBE against r²SCAN": {"on_each_member's_sign": {"agree": 5, "disagree": 0}, "on_each_pair's_order": {"agree": 8, "disagree": 0, "too_close_to_tell": 2}, "mean_difference": 0.228, "mean_absolute_difference_as_percent_of_the_mean_size": 18.3, "mean_absolute_difference_in_changes_between_members_as_percent_of_their_mean_size": 35.0}}}, {"quantity": "activation energy of that mover's dilute flux in the easiest direction less the perfect crystal's, in eV (with the segregation energy counted)", "methods_and_checks": ["r²SCAN forms and saddles in the DFT code, from a learned potential's search, with the other methods as single points on those structures, scaled to their own lattices. They're at 0 K, with one defect in a small periodic cell. Each activation energy counts from the lowest state in its own cell, so a boundary that binds the mover can have a higher one than the crystal and still carry more. H, B, C, N and O were made to travel only as interstitials. This sort missed its lab check, of activation energies in metals. Differences between guests in one metal were off by 0.41 eV, or 148% of their measured size. Differences between metals' self-diffusion were off by 0.50 eV, or 54% of their measured size. Most guests' measurements are of the triple product, which includes segregation, and were compared with the route's top over the guest in the perfect crystal. The median of three of our higher-energy boundaries stood for a polycrystal. Each was taken in its easiest direction, though a real polycrystal needs the harder ones too."], "members": [{"member": "Cu (fcc)", "note": "For Mg as an interstitial, or on a site beside an interstitial Cu atom, at the boundary: in this narrow cell it can travel through its periodic image, by a closed row of displaced atoms or by leaving a part of itself behind, which is no lone defect's route. Such forms, and the hops whose proposed paths do so, were set aside. For Mg as an interstitial, or on a site beside an interstitial Cu atom, at the boundary: the host can rebuild around it into a structure that is 0.28 eV lower in r²SCAN, at the relaxations' settings. That was set aside, so its forms here are only metastable, and a route through rebuilt ones might have a lower top.", "r²SCAN": -0.88, "PBEsol": -0.87, "RPBE": -0.75}, {"member": "Mo (bcc)", "note": "For Mg as an interstitial, or on a site beside an interstitial Mo atom, at the boundary: its highest hop along [1-10] moves 4 atoms at once, by 8.3 Å in all, in a cell only 8.9 Å wide, so its barrier may depend on that width.", "r²SCAN": -2.38, "PBEsol": -2.24, "RPBE": -2.02}, {"member": "Rh (fcc)", "r²SCAN": -1.78, "PBEsol": -1.82, "RPBE": -1.63}, {"member": "W (bcc)", "r²SCAN": -3.07, "PBEsol": -2.72, "RPBE": -2.47}, {"member": "Ir (fcc)", "note": "For Mg as an interstitial, or on a site beside an interstitial Ir atom, at the boundary: the host can rebuild around it into a structure that is 0.58 eV lower in r²SCAN, at the relaxations' settings. That was set aside, so its forms here are only metastable, and a route through rebuilt ones might have a lower top.", "r²SCAN": -2.47, "PBEsol": -2.63, "RPBE": -2.38}], "agreement": {"margin": 0.05, "all methods": {"on_each_member's_sign": {"agree": 5, "disagree": 0}, "on_each_pair's_order": {"agree": 10, "disagree": 0}}, "PBEsol against r²SCAN": {"on_each_member's_sign": {"agree": 5, "disagree": 0}, "on_each_pair's_order": {"agree": 10, "disagree": 0}, "mean_difference": 0.06, "mean_absolute_difference_as_percent_of_the_mean_size": 6.6, "mean_absolute_difference_in_changes_between_members_as_percent_of_their_mean_size": 23.7}, "RPBE against r²SCAN": {"on_each_member's_sign": {"agree": 5, "disagree": 0}, "on_each_pair's_order": {"agree": 10, "disagree": 0}, "mean_difference": 0.266, "mean_absolute_difference_as_percent_of_the_mean_size": 12.6, "mean_absolute_difference_in_changes_between_members_as_percent_of_their_mean_size": 24.7}}}]}